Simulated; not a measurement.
{"formula": "La10Al4Ge11", "space_group": "C2/m", "property": "orbital make-up of the electronic states", "method": {"name": "r²SCAN, with Löwdin's projections of the states", "program": "our DFT code", "known_error": "In our tests on 61 crystals, our DFT code and VASP agreed within 0.05 eV on a centre and 1 point on a share nine times in ten, but another choice of orbitals often changes a share by 10 to 60% of itself, and typically moves a centre by 0.1 eV, or by 0.3 for an early metal's d and 0.7 for a metal's p."}, "notes": ["Our DFT code projects the states on free atoms' orbitals, made orthogonal by Löwdin's method, and our own script averages over energy, so counts and shares are approximate.", "A shell's centre is the mean energy of the middle 80% of its filled states, over all its element's atoms, and its marks are the means around their 10% and 90% points. Its count includes its share of the bonds, so a formally empty shell has one too.", "Energies are from the Fermi level, and states are counted down to −12 eV, or −17 for La 5d, Al 3p, Ge 4s and Ge 4p. A shell may have gaps between its marks, so its centre is a mean and needn't be a level. Weight in a distant band can pull a mark far out, and the centre too.", "Densities of states are of both spins, and are converged to about 5%, except beside narrow peaks and in dips. Those at the Fermi level are averaged over about 0.1 eV, so beside a steep edge they take in its tail.", "The rest of the states lies in shells that aren't named, such as most elements' outer s, or in no orbital, as between the atoms. Most metals' empty p shells aren't projected on, so their neighbours' counts and shares take in part of that weight.", "The d shell of La is wide enough to take in part of the neighbours' states, so its weight in the filled states and at the Fermi level can be too high.", "The f shell of La is empty in the free atom, so its count is mixed in from other states, and its weight in the filled states and at the Fermi level depends much on the projection."], "caution": "The crystal's structure or ground state is in some doubt; see the notes after the results.", "values": {"filled_shells": {"La 5d": {"electrons_per_atom": 2.2, "centre_eV": -1.94, "lower_mark_eV": -7.2, "upper_mark_eV": -0.3}, "La 4f": {"electrons_per_atom": 0.1, "centre_eV": -1.46, "lower_mark_eV": -5.0, "upper_mark_eV": -0.2}, "Al 3p": {"electrons_per_atom": 2.0, "centre_eV": -2.8, "lower_mark_eV": -8.7, "upper_mark_eV": -0.5}, "Ge 4s": {"electrons_per_atom": 1.4, "centre_eV": -8.17, "lower_mark_eV": -9.7, "upper_mark_eV": -3.9}, "Ge 4p": {"electrons_per_atom": 2.8, "centre_eV": -2.33, "lower_mark_eV": -5.9, "upper_mark_eV": -0.7}}, "states_at_the_fermi_level_per_eV_per_atom": 0.43, "mean_states_per_eV_per_atom_in_ranges_from_the_fermi_level": {"−1.5 to 0 eV": 0.69, "−0.3 to 0 eV": 0.58, "0 to 0.3 eV": 0.43, "0 to 1.5 eV": 0.52}, "shares_at_the_fermi_level_percent": {"La 5d": 55, "Ge 4p": 24, "La 4f": 5, "Al 3p": 5, "Ge 4s": 3, "the rest": 8}, "states_at_the_fermi_level_per_eV_per_atom_of_its_element": {"La 5d": 0.58, "La 4f": 0.056, "Al 3p": 0.14, "Ge 4s": 0.026, "Ge 4p": 0.23}}, "structure": {"cell": {"a": 11.198, "b": 4.294, "c": 26.262, "beta": 101.67}, "sites": [["La", "4i", 0.0923, 0, 0.1431], ["La", "4i", 0.1264, 0, 0.4584], ["La", "4i", 0.263, 0, 0.7407], ["La", "4i", 0.3479, 0, 0.0562], ["La", "4i", 0.4824, 0, 0.3423], ["Al", "4i", 0.1943, 0, 0.6], ["Al", "4i", 0.4116, 0, 0.2021], ["Ge", "2a", 0, 0, 0], ["Ge", "4i", 0.0237, 0, 0.2563], ["Ge", "4i", 0.1909, 0, 0.8537], ["Ge", "4i", 0.1973, 0, 0.3459], ["Ge", "4i", 0.3632, 0, 0.9384], ["Ge", "4i", 0.411, 0, 0.455]], "relaxed_in": "r²SCAN", "starting_structure": "a guess, made by putting other elements into another crystal's structure, and relaxing or resizing it with learned potentials"}, "ground_state": {"method": "r²SCAN", "program": "our DFT code", "energy_above_hull_meV_per_atom": 72, "magnetic_order": "ferromagnetic", "kind_of_order_is_decided_in_this_method": false}, "notes_on_the_results": {"notes": ["Within 1.5 eV of the Fermi level the density of states, per eV and atom and averaged over about 0.1 eV, is highest (0.97) at the upper end of that range. Within 1.5 eV of the Fermi level it is lowest (0.32) at +0.45 eV.", "The remaining notes are on the crystal's structure and ground state.", "DFT often gives a metal weak moments that the real one lacks, so this one's may not be real."]}, "run_times": {"this_property": ["Our DFT code, r²SCAN single point with density of states (25 atoms, 9×9×9 k-mesh, 17×17×17 k-mesh for the density of states, spin-polarised): 56 min on 32 vCPUs (Intel Xeon)."]}}